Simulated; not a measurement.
{"reaction": "MoCl4 + SiH2 → Mo(SiH2Cl)Cl3", "what": "Insertion in the gas: SiH2 inserts into the Mo–Cl bond.", "about": "One reaction of two uncharged molecules in the gas. The first is a precursor for atomic layer or chemical vapour deposition, a fragment of one or the product of its earlier exchanges, and the other a co-reactant, etchant, by-product or radical that it may meet. Such reactions run where doses overlap, and are only analogues of those on a surface. The reaction was listed by rule, so the same pair may react faster in another way, and its molecules may never have been made. Each is taken as a monomer, though some, such as BH3 and many of Al's, dimerise. Formulas show which atoms are joined, and no multiple bonds.", "method": {"program": "PySCF 2.15.1, in Gaussian basis sets with density fitting. Elements beyond Kr have scalar-relativistic core potentials, and lighter ones no relativity.", "search": "The learned potential OrbMol-v2 searched each molecule's shapes, conformers and spins. It sought the path from random guesses with the bonds half made, and by drawing the free molecules together, and followed each saddle down on both sides. Isomers of one complex are taken to interconvert freely.", "structures": "The lowest few forms of each molecule and the lowest path's saddles were relaxed in ωB97X-D3(BJ), in def2-TZVP with def2-SVP on C and H. So were that path's intermediates, and the reactants' complex and the deepest one where the potential binds them by over 34 kJ/mol, in one whole spin. That functional also gave the harmonic vibrations (by finite differences), the dipoles, the Mayer bond orders and the Hirshfeld charges, whose free atoms are spherical, spin-restricted Hartree–Fock ones.", "energies": "Single points on those structures in def2-TZVPD, with no counterpoise correction. ωB97M-V is the main method, and each molecule has the spin that is lowest in it. Open shells are unrestricted, and so is a singlet saddle, pair's complex or molecule with a partly filled d shell, where ωB97X-D3(BJ) finds that lower. Those states were tested for stability only in that functional, from which the others start. The d⁰ molecules of Cr, Ru and Os were tested too, unless a doubt says otherwise, but are taken as open shells only where all four functionals prefer that by 8 kJ/mol or more, since exact exchange favours it. Other singlet molecules are restricted and untested. r²SCAN has no exact exchange, and usually puts barriers too low. Spin–orbit coupling is left out, but for the levels of free O, OH and halogen atoms, which are from separate first-order PBE0 runs in our DFT code.", "CCSD(T)": "On restricted Hartree–Fock orbitals with a frozen core, in def2-TZVPP, plus MP2's change on going to def2-QZVPP. It isn't extrapolated to a complete basis. Transition metals' outer s and p shells, and the d shells of Ga to Br and In to I, are correlated in these valence bases with no counterpoise correction, which overbinds their saddles and complexes (by up to 26 kJ/mol, or 39%, in a few tests in MP2).", "thermal_terms": "Ideal gases at 1 bar, of rigid rotors with unscaled harmonic vibrations, each in one conformer. The entropy of modes under about 100 cm⁻¹ is damped by Grimme's formula. All the methods share these terms.", "rates": "Transition-state theory from the free reactants over each saddle, with Eckart's tunnelling. That is in series with their meeting, as hard spheres 5 Å across, and with the products' parting, by detailed balance with such a meeting (or for a single product, with its falling apart at kT/h). They're forward rates, in the limit of high pressure, with any complex in a steady state. An error of 10 kJ/mol changes one eightfold at 300 °C. The shared entropies' error can be tenfold too, and isn't in the spread."}, "known_errors": ["Against measurements on small molecules, ωB97M-V missed three of our five marks. Its reaction enthalpies are off by 7 kJ/mol on average (8%) in 27 cases with no transition metal, which passed, and by 20 (24%) in 14 with one, which missed. Its 16 rates of abstraction are off threefold on average, which passed. Its 12 other rates are off twentyfold, and their changes between like cases by 106%, which missed. The worst are its only two of transition metals: Ti(NMe2)4 with NH3 is ten million times too slow, for no known reason, and Fe(CO)4 with H2, which changes spin, 20,000 times too fast. Its 20 activation energies are off by 7 kJ/mol (42%), which missed. In that order CCSD(T), which lacks that Ti case, is off by 6%, 16%, elevenfold, eightfold and 21%. Four more cases have no calculated rate. Nearly all the rates are of silanes and germanes, and none is of Mo, W, Ru, Rh or Ir, nor of an exchange between centres, a silylation, an addition to an oxo or a transfer of O.", "In 47 random cases with a rate, most of them small, a separate search from other random starts gave one over ten times higher in 1 (2%), by 300,000 times, and over ten times lower in 2.", "DFT refines only the potential's lowest saddle for a stage, unless that fails. "], "molecules": {"MoCl4": {"spin": "triplet", "other_spins_over_it_kJ_mol": {"singlet, as one determinant that mixes spins (⟨S²⟩ is 1.00 in ωB97M-V), so the pure spin's gap can be twice this": {"ωB97M-V": 33.9, "PW6B95-D3(BJ)": 32.3, "PBE0-D3(BJ)": 35.2, "r²SCAN-D4": 42.2}}, "reacting_bonds": ["Mo–Cl 2.22 Å, order 1.12"], "charges_e": ["Mo +0.61"], "dipole_D": 0.01, "symmetry_number": 12}, "SiH2": {"spin": "singlet", "dipole_D": 0.27, "symmetry_number": 2}, "Mo(SiH2Cl)Cl3": {"spin": "triplet", "other_spins_over_it_kJ_mol": {"singlet, as one determinant that mixes spins (⟨S²⟩ is 1.00 in ωB97M-V), so the pure spin's gap can be twice this": {"ωB97M-V": 37.9, "PW6B95-D3(BJ)": 32.8, "PBE0-D3(BJ)": 35.2, "r²SCAN-D4": 37.8}}, "reacting_bonds": ["Mo–Si 2.45 Å, order 1.02", "Si–Cl 2.06 Å, order 1.11"], "charges_e": ["Mo +0.49", "Si +0.17"], "dipole_D": 1.39, "symmetry_number": 1}}, "the_parted_bond_in_the_product": "Mo–Cl 3.64 Å, order 0.05", "reaction_enthalpy_at_298_K_kJ_mol": {"ωB97M-V": -238.5, "PW6B95-D3(BJ)": -242.3, "PBE0-D3(BJ)": -254.7, "r²SCAN-D4": -252.9, "CCSD(T)": -240.8, "range": "16.2 kJ/mol, 7% of their mean size", "signs": "agree"}, "of_which_zero_point_kJ_mol": 16.7, "reaction_entropy_at_298_K_J_mol_K": -141.2, "ωB97M-V_reaction_free_energy_at_1_bar_kJ_mol": {"100 °C": -185.2, "200 °C": -170.2, "300 °C": -155.2, "400 °C": -140.2}, "paths": [{"whole_spin": "triplet", "tries": 64, "path": "The lowest found. A lower one may exist.", "stages": [{"no_barrier": "On the potential the free reactants can fall together into the product with no barrier. ωB97X-D3(BJ) single points at 24 places on that approach, from -9 to -283 kJ/mol over those molecules in their lowest spins, show none over 4 kJ/mol, though one between two of them wouldn't show, and that functional and basis tend to bind more than ωB97M-V does."}], "lowest_complexes_found": [{"what": "the reactants' complex", "enthalpy_over_the_free_reactants_at_298_K_kJ_mol": {"ωB97M-V": -99.6, "PW6B95-D3(BJ)": -110.2, "PBE0-D3(BJ)": -114.3, "r²SCAN-D4": -111.0, "range": "14.7 kJ/mol, 14% of their mean size", "signs": "agree"}, "entropy_at_298_K_J_mol_K": -141.2, "parting": ["Mo–Cl 2.33 Å, order 0.75"], "forming": ["Mo–Si 3.00 Å, order 0.29", "Si–Cl 2.34 Å, order 0.59"], "other_bonds_between_the_two": ["Mo–H 1.92 Å, order 0.35"], "charge_on_the_first_reactants_atoms_e": 0.05, "spin_on_them": 1.96}]}], "rates": {"no_saddle": "The methods enter only by the reaction's free energy, so their agreement says nothing of the rate's error.", "°C": [100, 200, 300, 400], "log10_rate_constant_cm3_per_molecule_and_s": {"hard spheres": [-9.4, -9.3, -9.3, -9.2]}, "ωB97M-V_log10_chance_per_collision": [0.0, 0.0, 0.0, 0.0], "ωB97M-V_limited_at_300_°C_by": "the reactants' meeting, so this is only a ceiling, and the need to line up can make the real rate far lower"}, "doubts": ["A single product has to lose its energy in collisions, so at a reactor's low pressure the rate can be far lower, or the product may fall apart in another way."], "run_times": ["search over shapes, conformers and spins, with the learned potential OrbMol-v2, 3 runs (3 to 8 atoms): 13 to 30 s each on 4 vCPUs (AMD EPYC, Intel Xeon).", "ωB97X-D3(BJ) relaxations and vibrations, and single points in four functionals, in PySCF, 2 runs (5 to 8 atoms): 1,090 to 5,567 s each on 16 vCPUs (AMD EPYC).", "ωB97X-D3(BJ) relaxations and vibrations, and single points in four functionals, in PySCF (3 atoms): 13 s on 4 vCPUs (AMD EPYC).", "search for a reaction's path, with the learned potential OrbMol-v2 (8 atoms): 103 s on 16 vCPUs (AMD EPYC).", "ωB97X-D3(BJ) single points along a path, in PySCF (8 atoms): 1,180 s on 8 vCPUs (Intel Xeon).", "ωB97X-D3(BJ) relaxation of a complex, its vibrations, and single points in four functionals, in PySCF (8 atoms): 1,043 s on 8 vCPUs (AMD EPYC).", "CCSD(T) in a triple-zeta basis, and MP2 in that and a quadruple-zeta one, in PySCF, 2 runs (5 to 8 atoms): 1,144 to 5,931 s each on 16 vCPUs (AMD EPYC, Intel Xeon).", "CCSD(T) in a triple-zeta basis, and MP2 in that and a quadruple-zeta one, in PySCF (3 atoms): 7 s on 4 vCPUs (AMD EPYC)."]}